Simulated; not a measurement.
{"property": "how strain changes a point defect's energies", "host": "zinc-blende ZnTe", "formula": "ZnTe", "defect": "Cu on a site of Zn", "symbol": "Cu_Zn", "method": "Plane-wave PAW DFT, in a supercell of 256 sites with one k-point away from Γ, Gaussian smearing of 0.01 eV and no symmetry, at 0 K and without vibrations, dispersion or spin–orbit coupling. Each charge starts from its own lowest site, structure and spin, which a search of many sites, rebonded shapes and random moves had found in r²SCAN and HSE06, without strain. HSE06 relaxed the atoms to 0.005 eV/Å without strain, and to 0.01 at each strain of the series. DD-r²SCAN and r²SCAN each moved the atoms again, without strain. Each method has its own lattice and elastic constants, and its cutoff's middle is 390 eV in HSE06, 450 eV in DD-r²SCAN and 450 eV in r²SCAN. DD-r²SCAN is a dielectric-dependent global hybrid on r²SCAN, whose 12.7% of exact exchange is the inverse of r²SCAN's optical permittivity. G₀W₀ gives only the slope of the host's gap, on r²SCAN's orbitals and lattice and among 6×6×6 k-points. Each relaxed cell was searched for lower electronic states, with an open shell's net spin held. A strained one starts from the unstrained structure and magnetic order, so another form may come lower under strain. Dipoles come from the stress less the perfect supercell's, averaged over the defect's own symmetry. Charged formation energies have Kumagai and Oba's correction, with r²SCAN's static permittivity and its slope in the strain. Their dipoles take the band edge's own slope, in place of the program's estimated offset.", "known_error": "Against measurements, and as a share of their mean size, HSE06 missed the volumes of 12 dopants in Si, Ge, GaAs and diamond by 20% on average, the pressure shifts of 16 levels in Si, Ge, GaAs and InP by 19%, and the traceless dipoles of 6 defects in Si and diamond by 26%, with every clear sign right. Most of those levels' shifts are largely the band's own. No other host was checked, and so no oxide or nitride.", "definitions": "Strain and stress are positive in tension. The conventional cell's a lies along x and its b in the plane of x and y, and tensors are listed as xx, yy, zz, yz, xz and xy. The elastic dipole is minus the formation energy's slope in the strain, with the atoms' chemical potentials fixed. The relaxation volume is that energy's slope in the pressure, where 1 Å³ is 6.24 meV/GPa. It's the crystal's change of volume at a fixed number of sites. An atom's listed neighbours are only its nearest, and may leave out bonds that are over about a tenth longer. A charged defect's values depend on where its electrons go, and have the Fermi level tied to the valence band's top unless they name the conduction band. Where a strain splits either edge, dipoles and slopes take its mean, while the series takes the highest valence state and the lowest conduction one. Under biaxial strain the crystal is a film on the named plane with a free face, and under uniaxial stress a bar along the named direction with free sides, both by linear elasticity. Slopes are for the printed orientation under each equivalent plane or direction. The series takes at each sign the one that lowers the energy most, as if the defect could turn. Each charge is oriented and turned by itself, so the difference of two charges' printed slopes needn't be a level's.", "notes": [], "host_crystal": {"space_group": "F-43m", "a_b_c_Å": {"HSE06": [6.146, 6.146, 6.146], "DD-r²SCAN": [6.111, 6.111, 6.111], "r²SCAN": [6.114, 6.114, 6.114]}, "volume_per_atom_Å3": {"HSE06": 29.02, "DD-r²SCAN": 28.53, "r²SCAN": 28.57}, "bulk_modulus_GPa": {"HSE06": 48, "DD-r²SCAN": 51, "r²SCAN": 50}, "elastic_constants_in_HSE06_GPa": {"C11": 69, "C12": 37, "C44": 32}, "band_gap_eV": {"HSE06": 2.16, "DD-r²SCAN": 2.5, "r²SCAN": 1.8}, "gap_under_pressure_meV_per_GPa": {"HSE06": 109.3, "DD-r²SCAN": 105.4, "r²SCAN": 101.0, "G₀W₀": 112.7}, "dipole_to_add_per_unit_charge_for_the_conduction_band_in_HSE06_eV": [5.2, 5.2, 5.2, 0.0, 0.0, 0.0]}, "states": [{"charge": 0, "net_spin_μB": 1, "structure_in_HSE06": {"point_group_within_0.04_Å": "-42m", "in_words": "One Cu has 4 Te at 2.60 Å, and lies on a site of Zn, which in the perfect crystal has 4 neighbours at a mean 2.66 Å. The largest moments, in μB, are 0.22 on Cu.", "nearest_atoms_Å": ["Cu 0.00 0.00 0.00", "Te 1.46 1.53 -1.53", "Te 1.46 -1.53 1.52", "Te -1.46 1.53 1.52", "Te -1.46 -1.53 -1.53"]}, "Bader_charges_and_volumes_in_HSE06": "Cu +0.28 e and 17.3 Å³; the perfect host's Te -0.64 e and 41.0 Å³; the perfect host's Zn +0.64 e and 17.0 Å³", "elastic_dipole_eV": {"HSE06": [-4.1, -1.0, -1.0, 0.0, 0.0, 0.0], "DD-r²SCAN": [-4.3, -1.0, -1.0, 0.0, 0.0, 0.0], "r²SCAN": [-4.3, -1.4, -1.4, 0.0, 0.0, 0.0]}, "relaxation_volume_Å3": {"HSE06": -6.8, "DD-r²SCAN": -6.7, "r²SCAN": -7.5}, "slopes_of_the_formation_energy": {"meV_per_%_of_biaxial_strain": {"(0 0 1), (0 1 0)": {"HSE06": 41, "DD-r²SCAN": 42, "r²SCAN": 42}, "(1 0 0)": {"HSE06": -25, "DD-r²SCAN": -25, "r²SCAN": -19}}, "meV_per_%_of_strain_under_uniaxial_stress": {"[1 1 0], [1 -1 0], [1 0 -1], [1 0 1]": {"HSE06": 20, "DD-r²SCAN": 21, "r²SCAN": 21}, "[0 1 1], [0 1 -1]": {"HSE06": -12, "DD-r²SCAN": -13, "r²SCAN": -9}}}}, {"charge": -1, "net_spin_μB": 0, "structure_in_HSE06": {"point_group_within_0.04_Å": "-43m", "in_words": "One Cu has 4 Te at 2.60 Å, and lies on a site of Zn, which in the perfect crystal has 4 neighbours at a mean 2.66 Å.", "nearest_atoms_Å": ["Cu 0.00 0.00 0.00", "Te 1.50 -1.50 1.50", "Te -1.50 1.50 1.50", "Te -1.50 -1.50 -1.50", "Te 1.50 1.50 -1.50"]}, "Bader_charges_and_volumes_in_HSE06": "Cu +0.21 e and 17.5 Å³", "elastic_dipole_eV": {"HSE06": [-2.4, -2.4, -2.4, 0.0, 0.0, 0.0], "DD-r²SCAN": [-2.6, -2.6, -2.6, 0.0, 0.0, 0.0], "r²SCAN": [-2.8, -2.8, -2.8, 0.0, 0.0, 0.0]}, "relaxation_volume_Å3": {"HSE06": -8.0, "DD-r²SCAN": -8.3, "r²SCAN": -8.9}, "relaxation_volume_with_the_Fermi_level_at_the_conduction_band_Å3": {"HSE06": -25.5, "DD-r²SCAN": -25.2, "r²SCAN": -25.1}, "slopes_of_the_formation_energy": {"meV_per_%_of_biaxial_strain": {"(0 0 1), (0 1 0), (1 0 0)": {"HSE06": 22, "DD-r²SCAN": 24, "r²SCAN": 25}}, "meV_per_%_of_strain_under_uniaxial_stress": {"[1 1 0], [1 -1 0], [1 0 -1], [0 1 1], [0 1 -1], [1 0 1]": {"HSE06": 11, "DD-r²SCAN": 12, "r²SCAN": 13}}}}], "levels": [{"transition": "(0/-1)", "above_the_valence_band_eV": {"HSE06": 0.19, "DD-r²SCAN": 0.33, "r²SCAN": 0.17}, "growth_of_its_distance_from_the_valence_band_meV_per_GPa": {"HSE06": -8, "DD-r²SCAN": -10, "r²SCAN": -8}, "growth_of_its_distance_from_the_conduction_band_meV_per_GPa": {"HSE06": 117, "DD-r²SCAN": 116, "r²SCAN": 109}}], "agreement_of_the_methods": "Each of the defect's volumes and slopes has 3 methods. Of the 11 that aren't close to zero, they agree on every sign, and their range is a median 11% of the largest size. They agree on the order of the charges' volumes.", "series_in_HSE06": {"hydrostatic_pressure": {"volume_change_%": [-1.5, 0.0, 1.5], "pressure_GPa": [0.74, 0.0, -0.69], "band_gap_eV": [2.234, 2.156, 2.078], "charge_0": {"change_in_formation_energy_meV": [-31, 0, 29], "mean_distance_from_Cu_to_its_4_nearest_Te_Å": [2.59, 2.603, 2.616]}, "charge_-1": {"change_in_formation_energy_meV": [-37, 0, 34], "mean_distance_from_Cu_to_its_4_nearest_Te_Å": [2.587, 2.602, 2.616]}, "(0/-1)_above_the_valence_band_eV": [0.187, 0.193, 0.198]}, "biaxial_strain_on_(0 0 1)_unless_another_is_named": {"strain_%": [-2.0, -1.0, 0.0, 1.0, 2.0], "stress_GPa": [-1.41, -0.68, 0.0, 0.64, 1.24], "volume_change_per_unit_strain": 0.93, "band_gap_eV": [2.187, 2.174, 2.156, 2.055, 1.957], "rise_of_the_valence_top_beyond_its_mean_slope_meV": [60, 29, 0, 51, 98], "what_spin–orbit_coupling_would_add_to_that_rise_meV": [3, 2, 0, -24, -44], "charge_0": {"plane": ["(0 0 1)", "(0 0 1)", null, "(1 0 0)", "(1 0 0)"], "change_in_formation_energy_meV": [-92, -43, 0, -25, -48], "mean_distance_from_Cu_to_its_4_nearest_Te_Å": [2.585, 2.596, 2.603, 2.612, 2.621]}, "charge_-1": {"change_in_formation_energy_meV": [-107, -51, 0, -30, -57], "mean_distance_from_Cu_to_its_4_nearest_Te_Å": [2.585, 2.593, 2.602, 2.612, 2.621]}, "(0/-1)_above_the_valence_band_eV": [0.178, 0.185, 0.193, 0.187, 0.184]}, "uniaxial_stress_along_[1 1 0]_unless_another_is_named": {"strain_%": [-1.0, 0.0, 1.0], "stress_GPa": [-0.66, 0.0, 0.64], "volume_change_per_unit_strain": 0.46, "band_gap_eV": [2.129, 2.156, 2.106], "rise_of_the_valence_top_beyond_its_mean_slope_meV": [48, 0, 25], "what_spin–orbit_coupling_would_add_to_that_rise_meV": [-22, 0, -2], "charge_0": {"direction": ["[1 1 0]", null, "[0 1 1]"], "change_in_formation_energy_meV": [-44, 0, -12], "mean_distance_from_Cu_to_its_4_nearest_Te_Å": [2.598, 2.603, 2.607]}, "charge_-1": {"change_in_formation_energy_meV": [-59, 0, -14], "mean_distance_from_Cu_to_its_4_nearest_Te_Å": [2.598, 2.602, 2.607]}, "(0/-1)_above_the_valence_band_eV": [0.178, 0.193, 0.191]}}, "run_times": ["HSE06 relaxation and search for lower states of the perfect supercell, in the DFT code (256 atoms): 110 s on one H100.", "HSE06 relaxation and search for lower states, in the DFT code, 2 runs (256 atoms): 132 to 329 s each on one H100.", "HSE06 relaxations and searches for lower states under strain of the perfect supercell, in the DFT code, 5 runs (256 atoms): 213 to 430 s each on one H100.", "HSE06 relaxations and searches for lower states under strain, in the DFT code, 2 runs (256 atoms): 932 to 1,223 s each on one H100.", "DD-r²SCAN relaxation and search for lower states of the perfect supercell, in the DFT code (256 atoms): 155 s on one H100.", "DD-r²SCAN relaxation and search for lower states, in the DFT code, 2 runs (256 atoms): 170 to 251 s each on one H100.", "r²SCAN relaxation and search for lower states of the perfect supercell, in the DFT code (256 atoms): 494 s on 32 vCPUs (AMD EPYC).", "r²SCAN relaxation and search for lower states, in the DFT code, 2 runs (256 atoms): 976 to 1,112 s each on 32 vCPUs (AMD EPYC 9755, Intel Xeon)."]}